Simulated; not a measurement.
{"film": "amorphous In–Sn oxide (In:Sn = 9:1)", "defect": "one H in an oxygen vacancy", "series": "Single H atoms in oxygen vacancies in amorphous In–Sn oxide (In:Sn = 9:1), from site to site", "method": "Plane-wave PAW DFT in our DFT code, at the one k-point (¼, ¼, ¼) and at the film's own fixed lattice. r²SCAN found the structures, with the middle of a smooth cutoff at 330 eV in the searches and then at 540 eV. HSE06, DD-PBE0 and HISS are single points at those structures, at 510 eV. DD-PBE0 has 1/ε∞ = 0.242 of exact exchange, by the film's calculated ε∞, and HISS is a double range-separated hybrid. An even number of electrons was relaxed without spin, and then tested for a lower magnetic state in r²SCAN, but in the hybrids only at saddles with a narrow gap. \"HSE06, relaxed\" is no single point, but has each structure converged again in HSE06. At each charge DFT relaxed starting structures about the site, and for a full shell that stayed there a learned potential proposed more. The lowest form at the site was taken, which needn't be the lowest in the cell. Where hops were searched, it then settled, step by step, into any lower minimum that it reaches with its electrons kept, either over less than 0.2 eV or, if that minimum is no hop away, by a way no higher than its lowest hop. Values are for the settled form unless they say otherwise. Only forms with the H on metal were searched, and a hydroxyl beside trapped electrons may lie lower, as one did by 1.1 eV in r²SCAN in a cell of amorphous SnO₂. Further electrons count as the defect's if a metal within 4.2 Å of the H has a good share of them, so their trap may be a new bond beside it. Some starts at −1 moved metals, an O or the H by 1 to 3 Å to make room for one, and how fast such a form arises is unknown. The learned potential followed up only the first round of those starts, and only where that gave a new or lower form. A hop moves an O or H by over 1.5 Å to another site, or changes what an H is bonded to. It keeps any trapped electrons at every minimum and saddle on its way, and in r²SCAN has a barrier back of at least 0.15 eV. Its barrier is r²SCAN's highest saddle over the start, with no zero-point energy or correction for images. Where it has several, those within 0.1 eV of that one were tested too, and some lower ones, as where its prefactor is large. Its rate adds the waiting time over any of them that lengthens the wait by a quarter or more in some method. An untested one may still be the slowest. A rate is along that one way, and counts no time in any minimum but the start. A hop's end may fall further. A single hop may be undone, so these aren't the activation energies of diffusion. Climbing-image nudged elastic bands (NEBs) ran towards the likeliest neighbouring minima. A saddle was sought at each hump, and any that converged was relaxed down both sides, until saddles, or NEBs with no hump, joined the two ends, or a few rounds had run. The lowest hops found are given, with each sort of end in turn. Rates are from harmonic transition-state theory with quantum modes and no thermal expansion, times Skodje and Truhlar's tunnelling factor for a parabolic barrier. A prefactor is one saddle's rate divided by exp(−barrier/kT), so it includes the zero-point energy, which the barrier leaves out. Every method's rate has r²SCAN's prefactor, in which any other mode within 15 cm⁻¹ of zero counts as 15. The modes are the whole cell's, at the lower cutoff. Structures and charges are r²SCAN's. A metal counts as bonded to O and to H within 2.65 and 2.45 Å for In and 2.6 and 2.35 Å for Sn. A bond to O is broken or made if it passes that by 0.15 Å on both sides. Coordinates are in Å from the O, the vacant site, the H or the middle of two H.", "film's_making": "The film is modelled by 6 cubic and periodic cells of 153 atoms, with no surface and no hydrogen of their own. They're fully oxidised (In at +3, Sn at +4), so no cation dopes them, and they have no carriers. A learned potential cooled each from a melt, at 30 K/ps from 1,900 to 700 K, at no pressure. Its cations began mixed at random, and cells so small can't show whether they would separate. 6 more of this film's cells were dropped for beginning to crystallise. r²SCAN relaxed the cells to zero pressure, though a cube keeps a shear stress, mostly of 1 to 2 GPa, and aged them: it put a vacancy (neutral, and +2) or a proton at each O, or a hydride beside each metal atom, relaxed, undid that and relaxed again, and kept forms that were over 0.04 eV lower with no O–O or metal–metal bond. A wider search can still find lower ones. A sputtered or ALD film isn't made so, and its structure may differ.", "known_errors": "A random sample of defects was repeated, across some tens of amorphous oxides of In or Sn with various other cations. At the same structures, 55 r²SCAN barriers differed in VASP by 0.04 eV (root mean square; 5% of their mean). Against the RPA at the same structures, 227 barriers differed by 14% of their mean in r²SCAN, 8% in HSE06, 7% in DD-PBE0 and 18% in HISS (root mean squares). On average r²SCAN's were 7% lower, and HISS's 7% higher. The following tests are of the same methods in amorphous In–Ga–Zn oxides, and not in this film. At 34 sites r²SCAN's search was repeated with twice the effort and another seed. Of their 50 lowest barriers, 37 stayed within 0.05 eV. The rest moved by a median of 24%, and three several-fold, mostly as the defect began in another form. At the full cutoff and with opposite finite differences, 12 hops' r²SCAN prefactors moved by 0.08 of a decade (root mean square; 20%), but the harmonic approximation itself wasn't tested. Converged again in cells eight times as large, in r²SCAN at the lower cutoff, 61 barriers moved by 0.10 eV (root mean square; 12% of their mean), and most where the defect rearranges the film widely. Nine more had saddles whose filled level lay over r²SCAN's conduction edge or within 0.3 eV of it, and at least four of those ionised. Even with their electrons kept at the defect, the nine fell by 25% on average (17% in HSE06 at those structures), and two by over 75%.", "lab_check": "Nothing that this method gives for defects in this film has been checked against measurements. Against six measured amorphous oxides with Sn or Mg, HSE06's gaps were on average 31% too narrow, and HISS's and DD-PBE0's 12 and 15% off (root mean squares). What follows is of the same method in oxides of In, Ga and Zn alone. We found no measured barrier or rate that is known to be this defect's, so these values are unchecked. Models of films' anneals and transistors' drift that were built on like calculations have missed their tests against measurements.", "cell": {"atoms": "In54 Sn6 O93", "side_Å": 12.66, "film's_density_g/cm³": 6.94}, "site": "cell 3, site 117 (In3), an O that was chosen at random, apart from its cell's others", "charges": [{"charge": "+1", "start": {"vacant_O_site_in_the_perfect_film": {"its_metals_(and_how_many_O_each_has)": "In at 2.09 Å (5 O), In at 2.12 Å (6 O), In at 2.28 Å (6 O)", "Bader_charge_e": -1.31, "electron's_potential_energy_over_the_mean_at_O_eV": 0.54}, "hydrogen_is": "H on metal", "hydrogen": [{"nearest_O_Å": 2.652, "its_metals": "In at 2.01 Å (5 O), In at 2.09 Å (5 O)", "Bader_charge_e": -0.5}]}, "search": "36 relaxations at neighbouring places, 7 NEBs and 11 saddles", "ionising": "It can give electrons to the conduction band, as it becomes a hydroxyl. In r²SCAN the lowest such way found has its top 1.28 eV over the start. That is only an upper bound, and has no rate, since the band lies well over its true edge at this k-point.", "hops": "None with a converged saddle and its electrons trapped all the way was found within about 3 eV, which doesn't show that there is none."}], "note_on_the_runs": "A run of rough relaxations has up to four, with the time of all and the steps of the longest.", "run_times": ["rough r²SCAN relaxations of a search, in our DFT code, 9 runs (153 atoms): 430 to 1,720 s each on 4 vCPUs (AMD EPYC, Intel Xeon).", "rough r²SCAN bands, with their saddles and descents, in our DFT code, 7 runs (153 atoms): 568 to 3,729 s each on 4 vCPUs (AMD EPYC).", "r²SCAN saddle search and single point, in our DFT code (153 atoms): 593 s on 8 vCPUs (Intel Xeon)."]}